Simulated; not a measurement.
{"material": "P6₃mc BeO(10-10) on R-3m CuAlO₂(11-20)", "family": "junctions of semiconductors and insulators", "design": {"substrate": "CuAlO2", "film": "BeO", "fit": 1}, "method": "One abrupt interface between two stoichiometric slabs in vacuum, at 0 K, with the film strained to the substrate. Indices are on the axes of each space group's standard setting. Each crystal was relaxed beforehand in r²SCAN+rVV10 in VASP. The learned potential PET-MAD ranked its faces and endings, and with D3 chose the arrangement, and but for magnetic metals and some other magnets set the film's thinning and inner displacements and each slab's far face, which DFT holds as they are. r²SCAN+rVV10 in our DFT code (PAW, 480 eV, dipole correction) relaxed up to 6 Å on each side of the interface, and the same atoms of each slab alone, for up to three pairs of endings. The values are those of the pair with the highest work of separation less the cost of its two cuts, which is the potential's less what the bare slabs gain in DFT. Band edges are those of the unstrained bulk crystals in HSE06, plus any spin–orbit shift from r²SCAN in VASP, lined up by the atoms' potentials in each slab's middle, and followed to the interface along any field there.", "check_against_measurements": {"summary": "The valence offsets were compared with published measurements on 103 pairs, whatever face was measured, and the conduction offsets on 40, many of them derived from measured gaps. They were 0.91 and 0.93 eV off (root mean square). Half of the valence offsets were within 0.38 eV, but 19 missed by over 1 eV, and the worst by 3.9 eV. Sorted afterwards, those with a face that is said to be made neutral by a partly filled plane, or with a warning of a field, did no better than predicting no change, and those with a gap of over 6 eV were about 1.2 eV off. The work and the dipole are unchecked. About a fifth of the library was added after this comparison: most of its magnets, ordered alloys and semimetals, every crystal of over 24 atoms, and those with Pr, Nd or a noble gas.", "properties": {"valence offset": {"bar": "missed, with a mean error in a change of 0.92 eV, against a bar of 0.35 and 1.76 for predicting no change", "least_change_taken_as_resolved": "0.95 eV"}, "conduction offset": {"bar": "missed, with a mean error in a change of 0.70 eV, against a bar of 0.35 and 1.42 for predicting no change", "least_change_taken_as_resolved": "0.95 eV"}}}, "known_limit": "Our DFT code often warns that a k-mesh, which is shifted off Γ, lacks the crystal's symmetry. For 107 bulk crystals with that warning, the HSE06 gaps were within 0.1 eV of VASP's. Its effect on the slabs is untested.", "warnings": ["Nothing tests how far the two crystals would react in time, or whether this interface could be grown. Other faces, endings or oxygen contents can give very different values."], "substrate": {"formula": "CuAlO2", "space_group": "R-3m", "lattice_lengths_A": [2.834, 2.834, 16.945], "face": "(11-20)", "cells_in_the_ending": 1, "outer_planes_before_relaxing": "CuAlO₂, CuAlO₂ at 1.4 Å, CuAlO₂ at 2.8 Å", "on_the_relaxed_bare_face": "each element's outermost atom lies at a depth of 0.0 Å for O, 0.1 Å for Cu and 0.3 Å for Al", "hse06_gap_eV": 3.5, "r2scan_rvv10_gap_without_spin_orbit_coupling_eV": 2.24, "spin_orbit_coupling_included": true, "bare_ionisation_energy_eV": 5.56, "bare_electron_affinity_eV": 2.06}, "film": {"formula": "BeO", "space_group": "P6_3mc", "lattice_lengths_A": [2.689, 2.689, 4.366], "face": "(10-10)", "cells_in_the_ending": 1, "outer_planes_before_relaxing": "BeO, BeO at 0.8 Å, BeO at 2.3 Å", "on_the_relaxed_bare_face": "each element's outermost atom lies at a depth of 0.0 Å for O and 0.2 Å for Be", "note": "The lattice lengths are the unstrained crystal's, and the bare levels the strained film's.", "hse06_gap_eV": 9.59, "r2scan_rvv10_gap_without_spin_orbit_coupling_eV": 8.51, "spin_orbit_coupling_included": false, "bare_ionisation_energy_eV": 8.47, "bare_electron_affinity_eV": -1.13}, "fit": "5 cells of BeO(10-10) on 2 of CuAlO₂(11-20), with [1-213] along [1-100], in 55.5 Å² and 244 atoms; the film is strained by −1.1% and −4.5% in the plane and +1.4% along its normal", "values": {"valence_offset_eV": -3.15, "conduction_offset_eV": 2.95, "work_of_separation_J_per_m2": 0.89, "shortest_distance_across_A": 1.68, "interface_dipole_eV": -0.24, "alignment": "straddling (type I), with the lower conduction edge in CuAlO₂ and the higher valence edge in CuAlO₂"}, "standard_errors": {}, "definitions": {"valence_offset_eV": "The film's valence edge less the substrate's.", "conduction_offset_eV": "The film's conduction edge less the substrate's.", "work_of_separation_J_per_m2": "The energy to part the interface into two relaxed slabs, with the film still strained.", "shortest_distance_across_A": "The shortest distance between an atom of the substrate and one of the film.", "interface_dipole_eV": "How far joining raises the film's levels against the substrate's, from where a common vacuum level puts them."}, "search": ["the learned potential PET-MAD, with D3's dispersion, relaxed 32 placings, and has a work of separation of 1.12 J/m² for this one", "CuAlO₂ ends, before relaxing and in one cell of its face, in CuAlO₂, CuAlO₂ at 1.4 Å, CuAlO₂ at 2.8 Å", "BeO ends, before relaxing and in one cell of its face, in BeO, BeO at 0.8 Å, BeO at 2.3 Å"], "other_endings": [], "bonding": "shortest distance across 1.68 Å (Be–O, the film's atom first); contacts within 1.17 times their covalent radii and 0.7 Å of both atoms' shortest: Be–O 3.6 per nm² at 1.68–1.81 Å, O–Al 3.6 per nm² at 1.97–2.15 Å, Be–Cu 1.8 per nm² at 2.67 Å", "structure": {"cell_A": [[4.909, 0.0, 0.0], [-1.636, 11.297, 0.0], [0.0, 0.0, 48.0]], "symbols": "Cu Al O O Cu Al O O Cu Al O O Cu Al O O Cu Al O O Cu Al O O Cu Al O O Cu Al O O Cu Al O O Cu Al O O Cu Al O O Cu Al O O Cu Al O O Cu Al O O Cu Al O O Cu Al O O Cu Al O O Cu Al O O Cu Al O O Cu Al O O Cu Al O O Cu Al O O Cu Al O O Cu Al O O Cu Al O O Cu Al O O Be O Be O Be O Be O Be O Be O Be O Be O Be O Be O Be O Be O Be O Be O Be O Be O Be O Be O Be O Be O Be O Be O Be O Be O Be O Be O Be O Be O Be O Be O Be O Be O Be O Be O Be O Be O Be O Be O Be O Be O Be O Be O Be O Be O Be O Be O Be O Be O Be O Be O Be O Be O Be O Be O Be O Be O Be O Be O Be O Be O Be O Be O Be O Be O Be O Be O Be O Be O Be O Be O", "substrate_atoms": 104, "positions_from_the_learned_potential_A": [[1.64, 5.64, 7.14], [3.27, 2.82, 7.33], [1.82, 3.78, 7.08], [-0.18, 1.85, 7.09], [4.09, 5.65, 8.61], [0.82, 2.82, 8.42], [4.14, 3.81, 8.57], [2.4, 1.83, 8.57], [1.64, 5.65, 9.96], [3.27, 2.82, 10.01], [1.65, 3.78, 9.95], [-0.01, 1.86, 9.95], [-0.82, 5.65, 11.39], [0.82, 2.82, 11.36], [4.09, 3.79, 11.4], [2.45, 1.86, 11.4], [1.64, 5.65, 12.8], [3.27, 2.82, 12.8], [1.64, 3.79, 12.8], [-0.0, 1.86, 12.8], [4.09, 5.65, 14.22], [0.82, 2.82, 14.22], [4.09, 3.79, 14.22], [2.45, 1.86, 14.22], [1.64, 5.65, 15.64], [3.27, 2.82, 15.64], [1.64, 3.79, 15.64], [-0.0, 1.86, 15.64], [4.09, 5.65, 17.06], [0.82, 2.82, 17.06], [4.09, 3.79, 17.06], [2.45, 1.86, 17.06], [1.64, 5.65, 18.47], [3.27, 2.82, 18.47], [1.64, 3.79, 18.47], [-0.0, 1.86, 18.47], [4.09, 5.64, 19.9], [0.82, 2.82, 19.9], [4.08, 3.78, 19.9], [2.45, 1.84, 19.86], [1.63, 5.6, 21.32], [3.26, 2.76, 21.3], [1.64, 3.73, 21.36], [-0.01, 1.81, 21.23], [-0.77, 5.58, 22.71], [0.8, 2.61, 22.78], [4.12, 3.74, 22.75], [2.42, 1.76, 22.67], [3.3, 11.08, 24.02], [3.36, 2.8, 24.1], [1.65, 3.37, 24.36], [4.65, 1.59, 23.83], [-1.64, 11.29, 7.14], [0.0, 8.47, 7.33], [3.46, 9.43, 7.08], [1.45, 7.5, 7.09], [0.82, 11.29, 8.61], [2.45, 8.47, 8.42], [0.87, 9.46, 8.57], [-0.87, 7.48, 8.57], [-1.63, 11.3, 9.96], [-0.0, 8.47, 10.01], [3.29, 9.43, 9.95], [1.62, 7.51, 9.95], [0.82, 11.3, 11.39], [2.45, 8.47, 11.36], [0.82, 9.44, 11.4], [-0.82, 7.5, 11.4], [3.27, 11.3, 12.8], [-0.0, 8.47, 12.8], [3.27, 9.43, 12.8], [1.64, 7.51, 12.8], [0.82, 11.3, 14.22], [2.45, 8.47, 14.22], [0.82, 9.43, 14.22], [-0.82, 7.51, 14.22], [3.27, 11.3, 15.64], [-0.0, 8.47, 15.64], [3.27, 9.43, 15.64], [1.64, 7.51, 15.64], [0.82, 11.3, 17.06], [2.45, 8.47, 17.06], [0.82, 9.43, 17.06], [-0.82, 7.51, 17.06], [3.27, 11.3, 18.47], [-0.0, 8.47, 18.47], [3.27, 9.43, 18.47], [1.64, 7.51, 18.47], [0.81, 11.29, 19.9], [2.46, 8.46, 19.91], [0.82, 9.43, 19.91], [-0.81, 7.5, 19.88], [3.27, 11.24, 21.33], [0.01, 8.42, 21.32], [3.29, 9.38, 21.37], [1.64, 7.47, 21.23], [0.87, 11.22, 22.74], [2.46, 8.28, 22.79], [0.87, 9.36, 22.82], [-0.82, 7.42, 22.72], [1.63, 5.3, 24.03], [0.14, 8.3, 24.12], [3.31, 9.15, 24.33], [1.49, 7.12, 23.78], [2.5, 4.67, 40.66], [1.27, 3.88, 40.92], [1.48, 2.49, 40.23], [0.12, 1.61, 40.12], [3.26, 3.6, 38.51], [1.91, 2.75, 38.57], [0.82, 3.61, 37.78], [4.37, 2.74, 37.75], [2.62, 4.74, 36.2], [1.25, 3.87, 36.22], [1.47, 2.48, 35.41], [0.11, 1.61, 35.4], [3.27, 3.61, 33.84], [1.91, 2.74, 33.86], [0.82, 3.61, 33.05], [4.36, 2.74, 33.04], [2.62, 4.74, 31.48], [1.25, 3.87, 31.5], [1.47, 2.48, 30.69], [0.11, 1.61, 30.68], [3.27, 3.61, 29.15], [1.91, 2.74, 29.14], [2.1, 1.36, 28.36], [0.78, 0.47, 28.37], [2.63, 4.72, 26.73], [1.27, 3.9, 26.84], [1.37, 2.54, 25.99], [0.18, 1.65, 26.21], [1.19, 6.93, 40.66], [-0.04, 6.14, 40.92], [0.17, 4.75, 40.23], [3.72, 3.87, 40.12], [1.95, 5.86, 38.51], [0.6, 5.01, 38.57], [-0.49, 5.87, 37.78], [3.06, 5.0, 37.75], [1.31, 7.0, 36.2], [-0.05, 6.13, 36.22], [0.16, 4.74, 35.41], [3.71, 3.87, 35.4], [1.96, 5.87, 33.84], [0.6, 5.0, 33.86], [-0.49, 5.87, 33.05], [3.06, 5.0, 33.04], [1.31, 7.0, 31.48], [-0.05, 6.13, 31.5], [0.16, 4.74, 30.69], [3.71, 3.87, 30.68], [1.97, 5.88, 29.12], [0.62, 5.01, 29.15], [0.81, 3.6, 28.39], [4.35, 2.77, 28.36], [1.29, 7.02, 26.69], [-0.05, 6.12, 26.74], [0.11, 4.66, 26.17], [3.77, 3.82, 25.82], [-0.11, 9.19, 40.66], [3.56, 8.4, 40.92], [3.77, 7.01, 40.23], [2.41, 6.13, 40.12], [0.64, 8.12, 38.51], [-0.71, 7.26, 38.57], [3.11, 8.13, 37.78], [1.75, 7.26, 37.75], [-0.0, 9.26, 36.2], [3.55, 8.39, 36.22], [3.76, 7.0, 35.41], [2.4, 6.13, 35.4], [0.65, 8.13, 33.84], [-0.71, 7.26, 33.86], [3.11, 8.13, 33.05], [1.75, 7.26, 33.04], [-0.0, 9.26, 31.48], [3.55, 8.39, 31.5], [3.76, 7.0, 30.69], [2.4, 6.13, 30.68], [0.65, 8.13, 29.13], [-0.72, 7.26, 29.13], [-0.49, 5.85, 28.41], [3.08, 4.99, 28.31], [-0.01, 9.31, 26.76], [3.52, 8.39, 26.8], [3.61, 6.92, 26.36], [2.41, 6.11, 26.04], [0.21, 0.15, 40.66], [2.25, 10.66, 40.92], [2.46, 9.26, 40.23], [1.1, 8.39, 40.12], [-0.67, 10.38, 38.51], [2.89, 9.52, 38.57], [1.81, 10.39, 37.78], [0.44, 9.52, 37.75], [0.33, 0.22, 36.2], [2.24, 10.65, 36.22], [2.45, 9.26, 35.41], [1.09, 8.39, 35.4], [-0.66, 10.39, 33.84], [2.89, 9.52, 33.86], [1.8, 10.39, 33.05], [0.44, 9.52, 33.04], [0.33, 0.22, 31.48], [2.24, 10.65, 31.5], [2.45, 9.26, 30.69], [1.09, 8.39, 30.68], [-0.64, 10.39, 29.14], [2.9, 9.52, 29.14], [3.08, 8.14, 28.37], [1.73, 7.27, 28.29], [0.35, 0.24, 26.78], [2.27, 10.62, 26.71], [2.5, 9.2, 25.83], [0.99, 8.44, 25.84], [3.81, 2.41, 40.66], [2.58, 1.62, 40.92], [2.79, 0.23, 40.23], [-0.21, 10.65, 40.12], [4.57, 1.34, 38.51], [3.22, 0.49, 38.57], [2.13, 1.35, 37.78], [0.77, 0.48, 37.75], [3.93, 2.48, 36.2], [2.56, 1.61, 36.22], [2.78, 0.22, 35.41], [-0.22, 10.65, 35.4], [4.58, 1.35, 33.84], [3.22, 0.48, 33.86], [2.13, 1.35, 33.05], [0.76, 0.48, 33.04], [3.93, 2.48, 31.48], [2.56, 1.61, 31.5], [2.78, 0.22, 30.69], [-0.22, 10.65, 30.68], [4.59, 1.35, 29.14], [3.22, 0.48, 29.1], [1.81, 10.37, 28.34], [0.45, 9.52, 28.32], [3.97, 2.46, 26.81], [2.59, 1.67, 26.69], [2.71, 0.18, 26.26], [-0.18, 10.7, 26.03]], "relaxed_positions_A": [[1.64, 5.64, 7.14], [3.27, 2.82, 7.33], [1.82, 3.78, 7.08], [-0.18, 1.85, 7.09], [4.09, 5.65, 8.61], [0.82, 2.82, 8.42], [4.14, 3.81, 8.57], [2.4, 1.83, 8.57], [1.64, 5.65, 9.96], [3.27, 2.82, 10.01], [1.65, 3.78, 9.95], [-0.01, 1.86, 9.95], [-0.82, 5.65, 11.39], [0.82, 2.82, 11.36], [4.09, 3.79, 11.4], [2.45, 1.86, 11.4], [1.64, 5.65, 12.8], [3.27, 2.82, 12.8], [1.64, 3.79, 12.8], [0.0, 1.86, 12.8], [4.09, 5.65, 14.22], [0.82, 2.82, 14.22], [4.09, 3.79, 14.22], [2.45, 1.86, 14.22], [1.64, 5.65, 15.64], [3.27, 2.82, 15.64], [1.64, 3.79, 15.64], [0.0, 1.86, 15.64], [4.09, 5.65, 17.06], [0.82, 2.82, 17.06], [4.09, 3.79, 17.06], [2.45, 1.86, 17.06], [1.64, 5.65, 18.47], [3.27, 2.82, 18.47], [1.64, 3.79, 18.47], [0.0, 1.86, 18.47], [4.08, 5.64, 19.88], [0.81, 2.81, 19.9], [4.08, 3.78, 19.91], [2.45, 1.84, 19.87], [1.63, 5.59, 21.3], [3.26, 2.76, 21.29], [1.63, 3.73, 21.37], [-0.02, 1.81, 21.24], [-0.76, 5.57, 22.67], [0.79, 2.6, 22.77], [4.12, 3.74, 22.76], [2.42, 1.76, 22.68], [3.29, 11.06, 23.98], [3.35, 2.77, 24.06], [1.66, 3.36, 24.39], [4.66, 1.58, 23.85], [-1.64, 11.29, 7.14], [0.0, 8.47, 7.33], [3.46, 9.43, 7.08], [1.45, 7.5, 7.09], [0.82, 11.29, 8.61], [2.45, 8.47, 8.42], [0.87, 9.46, 8.57], [-0.87, 7.48, 8.57], [-1.63, 11.3, 9.96], [-0.0, 8.47, 10.01], [3.29, 9.43, 9.95], [1.62, 7.51, 9.95], [0.82, 11.3, 11.39], [2.45, 8.47, 11.36], [0.82, 9.44, 11.4], [-0.82, 7.5, 11.4], [3.27, 11.3, 12.8], [0.0, 8.47, 12.8], [3.27, 9.43, 12.8], [1.64, 7.51, 12.8], [0.82, 11.3, 14.22], [2.45, 8.47, 14.22], [0.82, 9.43, 14.22], [-0.82, 7.51, 14.22], [3.27, 11.3, 15.64], [0.0, 8.47, 15.64], [3.27, 9.43, 15.64], [1.64, 7.51, 15.64], [0.82, 11.3, 17.06], [2.45, 8.47, 17.06], [0.82, 9.43, 17.06], [-0.82, 7.51, 17.06], [3.27, 11.3, 18.47], [0.0, 8.47, 18.47], [3.27, 9.43, 18.47], [1.64, 7.51, 18.47], [0.81, 11.28, 19.88], [2.46, 8.46, 19.9], [0.82, 9.43, 19.92], [-0.81, 7.49, 19.88], [3.27, 11.23, 21.31], [0.01, 8.42, 21.31], [3.29, 9.37, 21.38], [1.64, 7.46, 21.24], [0.88, 11.21, 22.7], [2.46, 8.26, 22.78], [0.88, 9.35, 22.82], [-0.82, 7.42, 22.73], [1.61, 5.29, 24.03], [0.15, 8.3, 24.1], [3.31, 9.14, 24.36], [1.49, 7.12, 23.81], [2.51, 4.69, 40.7], [1.28, 3.9, 40.96], [1.49, 2.51, 40.27], [0.13, 1.63, 40.17], [3.27, 3.62, 38.56], [1.92, 2.77, 38.62], [0.83, 3.63, 37.83], [4.38, 2.76, 37.8], [2.63, 4.76, 36.25], [1.26, 3.89, 36.27], [1.48, 2.5, 35.46], [0.12, 1.63, 35.44], [3.28, 3.63, 33.89], [1.92, 2.76, 33.91], [0.83, 3.63, 33.1], [4.37, 2.76, 33.08], [2.63, 4.76, 31.53], [1.26, 3.89, 31.55], [1.48, 2.5, 30.74], [0.12, 1.63, 30.72], [3.28, 3.63, 29.18], [1.92, 2.76, 29.19], [2.12, 1.38, 28.37], [0.78, 0.49, 28.41], [2.64, 4.73, 26.75], [1.27, 3.92, 26.88], [1.38, 2.56, 25.99], [0.18, 1.67, 26.24], [1.2, 6.95, 40.7], [-0.03, 6.16, 40.96], [0.18, 4.77, 40.27], [3.73, 3.89, 40.17], [1.96, 5.88, 38.56], [0.61, 5.03, 38.62], [-0.48, 5.89, 37.83], [3.07, 5.02, 37.8], [1.32, 7.02, 36.25], [-0.04, 6.15, 36.27], [0.17, 4.76, 35.46], [3.72, 3.89, 35.44], [1.97, 5.89, 33.89], [0.61, 5.02, 33.91], [-0.48, 5.89, 33.1], [3.07, 5.02, 33.08], [1.32, 7.02, 31.53], [-0.04, 6.15, 31.55], [0.17, 4.76, 30.74], [3.72, 3.89, 30.72], [1.98, 5.9, 29.15], [0.62, 5.03, 29.2], [0.82, 3.62, 28.41], [4.36, 2.79, 28.4], [1.3, 7.04, 26.7], [-0.04, 6.14, 26.79], [0.13, 4.69, 26.16], [3.77, 3.85, 25.88], [-0.11, 9.21, 40.7], [3.57, 8.42, 40.96], [3.78, 7.03, 40.27], [2.42, 6.15, 40.17], [0.65, 8.14, 38.56], [-0.7, 7.29, 38.62], [3.12, 8.15, 37.83], [1.76, 7.28, 37.8], [0.01, 9.28, 36.25], [3.56, 8.41, 36.27], [3.77, 7.02, 35.46], [2.41, 6.15, 35.44], [0.66, 8.15, 33.89], [-0.7, 7.28, 33.91], [3.12, 8.15, 33.1], [1.76, 7.28, 33.08], [0.01, 9.28, 31.53], [3.56, 8.41, 31.55], [3.77, 7.02, 30.74], [2.41, 6.15, 30.72], [0.66, 8.15, 29.16], [-0.71, 7.28, 29.18], [-0.47, 5.87, 28.43], [3.09, 5.01, 28.36], [-0.0, 9.33, 26.78], [3.53, 8.4, 26.84], [3.63, 6.94, 26.37], [2.42, 6.14, 26.1], [0.22, 0.17, 40.7], [2.26, 10.68, 40.96], [2.47, 9.29, 40.27], [1.11, 8.41, 40.17], [-0.66, 10.4, 38.56], [2.9, 9.54, 38.62], [1.82, 10.41, 37.83], [0.45, 9.54, 37.8], [0.34, 0.24, 36.25], [2.25, 10.67, 36.27], [2.46, 9.28, 35.46], [1.1, 8.41, 35.44], [-0.65, 10.41, 33.89], [2.9, 9.54, 33.91], [1.81, 10.41, 33.1], [0.45, 9.54, 33.08], [0.34, 0.24, 31.53], [2.25, 10.67, 31.55], [2.46, 9.28, 30.74], [1.1, 8.41, 30.72], [-0.63, 10.41, 29.17], [2.9, 9.54, 29.19], [3.09, 8.16, 28.4], [1.73, 7.29, 28.34], [0.36, 0.26, 26.79], [2.28, 10.63, 26.75], [2.51, 9.21, 25.83], [0.99, 8.46, 25.87], [3.82, 2.43, 40.7], [2.59, 1.64, 40.96], [2.8, 0.25, 40.27], [-0.2, 10.67, 40.17], [4.58, 1.36, 38.56], [3.23, 0.51, 38.62], [2.14, 1.37, 37.83], [0.78, 0.5, 37.8], [3.94, 2.5, 36.25], [2.57, 1.63, 36.27], [2.79, 0.24, 35.46], [-0.21, 10.67, 35.44], [4.59, 1.37, 33.89], [3.23, 0.5, 33.91], [2.14, 1.37, 33.1], [0.77, 0.5, 33.08], [3.94, 2.5, 31.53], [2.57, 1.63, 31.55], [2.79, 0.24, 30.74], [-0.21, 10.67, 30.72], [4.6, 1.37, 29.17], [3.23, 0.5, 29.15], [1.82, 10.39, 28.36], [0.45, 9.53, 28.36], [3.98, 2.49, 26.82], [2.6, 1.68, 26.73], [2.73, 0.2, 26.25], [-0.17, 10.72, 26.06]], "largest_force_eV_per_A": 0.051}, "run_times": ["structure search with the learned potential PET-MAD and D3 (244 atoms): 620 s on 16 vCPUs (AMD EPYC).", "r²SCAN+rVV10 potentials and edges of a bulk crystal in our DFT code, 2 runs (4 atoms): 3 to 5 s each on 16 vCPUs (AMD EPYC).", "HSE06 band edges of a bulk crystal in our DFT code, 2 runs (4 atoms): 4 to 6 s each on 16 vCPUs (AMD EPYC).", "r²SCAN+rVV10 relaxation of a slab in our DFT code, 3 runs (104 to 244 atoms): 68 to 1,112 s each on 16 vCPUs (AMD EPYC).", "r²SCAN+rVV10 single point of a slab in our DFT code, 3 runs (104 to 244 atoms): 40 to 225 s each on 16 vCPUs (AMD EPYC)."]}